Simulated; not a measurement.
{"formula": "CuTa2F12", "space_group": "P-1", "property": "band gap", "method": {"name": "HSE06, without phonons or spin–orbit coupling, but for the values that name the coupling", "program": "dft", "known_error": "In our tests on 44 magnetic insulators of 3d metals, HSE06 missed the measured gap, mostly an edge of absorption, by 0.7 eV on average, and was usually too wide."}, "notes": ["HSE06's band edges were sought on its k-mesh, at points where the ground state's bands lie at or near their edges, and where its own levels pointed to a narrower gap. So a place that symmetry doesn't fix is usually taken from those bands, and is only rough.", "Excitations within a partly filled d shell can absorb light far below this gap.", "That is with the moments along c, and is only an estimate, since a magnet's band edges may be other states in the two methods.", "Coordinates of k are in the reciprocal axes of the conventional cell.", "The remaining notes are on the crystal's structure and ground state.", "r²SCAN+rVV10 can choose the wrong magnetic order, or give one to a crystal that really has none."], "caution": "The crystal's structure or ground state is in some doubt; see the notes after the results.", "values": {"band_gap_eV": 4.98, "gap_type": "direct", "valence_top_at": "near k = (0.55, 0.28, 0.1)", "conduction_bottom_at": "near k = (0.55, 0.28, 0.1)", "least_direct_gap_eV": 4.98, "band_gap_with_spin_orbit_eV": 4.97, "sizes_of_the_largest_moments_within_atomic_spheres_μB": {"Cu": 0.85}}, "structure": {"cell": {"a": 4.951, "b": 5.317, "c": 8.668, "alpha": 75.48, "beta": 87.96, "gamma": 62.98}, "sites": [["Cu", "1a", 0, 0, 0], ["Ta", "2i", 0.2236, 0.5142, 0.728], ["F", "2i", 0.1943, 0.2554, 0.2778], ["F", "2i", 0.1874, 0.2486, 0.9313], ["F", "2i", 0.1938, 0.2623, 0.6244], ["F", "2i", 0.2497, 0.7437, 0.8729], ["F", "2i", 0.29, 0.7452, 0.5494], ["F", "2i", 0.3496, 0.7205, 0.2055]], "relaxed_in": "r²SCAN+rVV10", "starting_structure": "a guess, made by putting other elements into another crystal's structure, and relaxing or resizing it with learned potentials"}, "ground_state": {"method": "r²SCAN+rVV10", "program": "dft", "energy_above_hull_meV_per_atom": 0, "band_gap_eV": 1.42, "band_gap_with_spin_orbit_eV": 1.41, "magnetic_order": "ferromagnetic", "kind_of_order_is_decided_in_this_method": false}, "notes_on_the_results": {"notes": ["Both edges belong to the minority spin.", "The valence bands are as high at the zone-boundary point k = (0.5, 0.5, 0.5), to within 0.01 eV.", "The conduction bands are as low at a point near k = (0.4, 0.29, −0.06), to within 0.01 eV.", "The gap with spin–orbit coupling is HSE06's, less the 0.01 eV that the coupling takes from the gap in r²SCAN+rVV10 on this structure.", "The remaining notes are on the crystal's structure and ground state.", "The magnetic order is undecided, since the lowest states are too close to rank with confidence."]}, "run_times": {"this_property": ["HSE06 single point with band energies (15 atoms, 40 k-points, bands at 7 k-points, spin-polarised): 49 s on 16 vCPUs (AMD EPYC)."]}}